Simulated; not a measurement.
{"property": "how strain changes a point defect's energies", "host": "silicon", "formula": "Si", "defect": "Ag on a site of Si paired with an interstitial H", "symbol": "Ag_Si–H_i", "method": "Plane-wave PAW DFT, in a supercell of 256 sites with one k-point away from Γ, Gaussian smearing of 0.01 eV and no symmetry, at 0 K and without vibrations, dispersion or spin–orbit coupling. Each charge starts from its own lowest site, structure and spin, which a search of many sites, rebonded shapes and random moves had found in r²SCAN and HSE06, without strain and with an older build. Other low shapes or spins were tried again here, and any that came lower was taken. HSE06 relaxed the atoms to 0.005 eV/Å without strain, and to 0.01 at each strain of the series. DD-r²SCAN and r²SCAN each moved the atoms again, without strain. Each method has its own lattice and elastic constants, and its cutoff's middle is 510 eV in HSE06, 570 eV in DD-r²SCAN and 570 eV in r²SCAN. DD-r²SCAN is a dielectric-dependent global hybrid on r²SCAN, whose 8.5% of exact exchange is the inverse of r²SCAN's optical permittivity. G₀W₀ gives only the slope of the host's gap, on r²SCAN's orbitals and lattice and among 6×6×6 k-points, and warned that its gap or screening isn't converged. Each relaxed cell was searched for lower electronic states, with an open shell's net spin held. A strained one starts from the unstrained structure and magnetic order, so another form may come lower under strain. Dipoles come from the stress less the perfect supercell's, averaged over the defect's own symmetry. Charged formation energies have Kumagai and Oba's correction, with r²SCAN's static permittivity and its slope in the strain. Their dipoles take the band edge's own slope, in place of the program's estimated offset.", "known_error": "Against measurements, and as a share of their mean size, HSE06 missed the volumes of 12 dopants in Si, Ge, GaAs and diamond by 20% on average, the pressure shifts of 16 levels in Si, Ge, GaAs and InP by 19%, and the traceless dipoles of 6 defects in Si and diamond by 26%, with every clear sign right. Most of those levels' shifts are largely the band's own. No other host was checked, and so no oxide or nitride.", "definitions": "Strain and stress are positive in tension. The conventional cell's a lies along x and its b in the plane of x and y, and tensors are listed as xx, yy, zz, yz, xz and xy. The elastic dipole is minus the formation energy's slope in the strain, with the atoms' chemical potentials fixed. The relaxation volume is that energy's slope in the pressure, where 1 Å³ is 6.24 meV/GPa. It's the crystal's change of volume at a fixed number of sites. An atom's listed neighbours are only its nearest, and may leave out bonds that are over about a tenth longer. A charged defect's values depend on where its electrons go, and have the Fermi level tied to the valence band's top unless they name the conduction band. Where a strain splits either edge, dipoles and slopes take its mean, while the series takes the highest valence state and the lowest conduction one. Under biaxial strain the crystal is a film on the named plane with a free face, and under uniaxial stress a bar along the named direction with free sides, both by linear elasticity. Slopes are for the printed orientation under each equivalent plane or direction. The series takes at each sign the one that lowers the energy most, as if the defect could turn. Each charge is oriented and turned by itself, so the difference of two charges' printed slopes needn't be a level's.", "notes": ["At the charge 0: Another spin lay close in the search, so the spin is uncertain.", "At a biaxial strain of -2% in HSE06, the charge 0 may have changed its form, as an atom moved 1.01 Å.", "At a biaxial strain of -1% in HSE06, the charge 0 may have changed its form, as an atom moved 0.97 Å and its energy is 29 meV lower than the stresses account for.", "At a biaxial strain of +2% in HSE06, the charge 0 may have changed its form, as an atom moved 0.86 Å and its energy is 19 meV lower than the stresses account for.", "At a volume change of +1.5% in HSE06, the charge -1 may have changed its form, as an atom moved 0.81 Å.", "At a biaxial strain of +1% in HSE06, the charge -1 may have changed its form, as an atom moved 1.02 Å.", "At a biaxial strain of +2% in HSE06, the charge -1 may have changed its form, as an atom moved 1.29 Å."], "host_crystal": {"space_group": "Fd-3m", "a_b_c_Å": {"HSE06": [5.439, 5.439, 5.439], "DD-r²SCAN": [5.438, 5.438, 5.438], "r²SCAN": [5.444, 5.444, 5.444]}, "volume_per_atom_Å3": {"HSE06": 20.11, "DD-r²SCAN": 20.1, "r²SCAN": 20.17}, "bulk_modulus_GPa": {"HSE06": 98, "DD-r²SCAN": 99, "r²SCAN": 97}, "elastic_constants_in_HSE06_GPa": {"C11": 169, "C12": 63, "C44": 81}, "band_gap_eV": {"HSE06": 1.14, "DD-r²SCAN": 1.13, "r²SCAN": 0.77}, "gap_under_pressure_meV_per_GPa": {"HSE06": -17.8, "DD-r²SCAN": -17.0, "r²SCAN": -17.7, "G₀W₀": -15.4}, "dipole_to_add_per_unit_charge_for_the_conduction_band_in_HSE06_eV": [-1.7, -1.7, -1.7, 0.0, 0.0, 0.0]}, "states": [{"charge": 1, "net_spin_μB": 1, "structure_in_HSE06": {"point_group_within_0.04_Å": "1", "in_words": "One H lies between the sites, with 1 Si at 1.56 Å and 1 Ag at 1.76 Å. One Ag has 1 H at 1.76 Å, 3 Si at 2.40 to 2.55 Å and 1 Si at 2.73 Å, and lies 0.16 Å from a site of Si, which in the perfect crystal has 4 neighbours at a mean 2.35 Å. The host's other largest moves are Si by 0.37 Å. The largest moments, in μB, are 0.26 on Si and 0.15 on Ag.", "nearest_atoms_Å": ["Ag 0.63 0.61 0.05", "H -0.63 -0.61 -0.05", "Si -1.01 -1.10 1.39", "Si 2.16 1.98 1.30", "Si -0.83 2.00 -1.49", "Si 2.10 -0.86 -1.42"]}, "elastic_dipole_eV": {"HSE06": [10.4, 7.5, -0.6, -4.1, -0.4, 4.6], "DD-r²SCAN": [10.4, 7.6, -0.7, -4.0, -0.5, 4.6], "r²SCAN": [9.1, 9.1, -1.5, -2.2, -2.2, 4.1]}, "relaxation_volume_Å3": {"HSE06": 9.5, "DD-r²SCAN": 9.3, "r²SCAN": 9.2}, "relaxation_volume_with_the_Fermi_level_at_the_conduction_band_Å3": {"HSE06": 6.6, "DD-r²SCAN": 6.6, "r²SCAN": 6.4}, "slopes_of_the_formation_energy": {"meV_per_%_of_biaxial_strain": {"(0 0 1)": {"HSE06": -183, "DD-r²SCAN": -185, "r²SCAN": -193}, "(0 1 0)": {"HSE06": -43, "DD-r²SCAN": -40, "r²SCAN": -9}, "(1 0 0)": {"HSE06": 8, "DD-r²SCAN": 7, "r²SCAN": -9}}, "meV_per_%_of_strain_under_uniaxial_stress": {"[1 1 0]": {"HSE06": -135, "DD-r²SCAN": -136, "r²SCAN": -134}, "[1 -1 0]": {"HSE06": -36, "DD-r²SCAN": -37, "r²SCAN": -46}, "[1 0 -1]": {"HSE06": -24, "DD-r²SCAN": -25, "r²SCAN": -28}, "[0 1 1]": {"HSE06": 47, "DD-r²SCAN": 46, "r²SCAN": 19}, "[1 0 1]": {"HSE06": -16, "DD-r²SCAN": -13, "r²SCAN": 19}, "[0 1 -1]": {"HSE06": -40, "DD-r²SCAN": -39, "r²SCAN": -28}}}}, {"charge": 0, "net_spin_μB": 2, "structure_in_HSE06": {"point_group_within_0.04_Å": "3m", "in_words": "One Ag has 1 H at 1.91 Å and 3 Si at 2.44 Å, and lies 0.71 Å from a site of Si, which in the perfect crystal has 4 neighbours at a mean 2.35 Å. One H lies between the sites, with 1 Si at 1.48 Å and 1 Ag at 1.91 Å. The host's other largest moves are Si by 0.32 Å. The largest moments, in μB, are 0.31 on Ag, 0.26 on Si, 0.26 on Si and 0.26 on Si.", "nearest_atoms_Å": ["Ag 0.55 0.55 0.55", "H -0.55 -0.55 -0.55", "Si -1.40 -1.40 -1.41", "Si 1.65 1.64 -1.34", "Si -1.33 1.65 1.64", "Si 1.65 -1.33 1.64"]}, "Bader_charges_and_volumes_in_HSE06": "Ag -0.30 e and 23.3 Å³; H -0.65 e and 8.6 Å³", "elastic_dipole_eV": {"HSE06": [8.7, 8.7, 8.7, 1.9, 1.9, 1.9], "DD-r²SCAN": [8.5, 8.5, 8.5, 2.0, 2.0, 2.0], "r²SCAN": [8.3, 8.3, 8.3, 2.0, 2.0, 2.0]}, "relaxation_volume_Å3": {"HSE06": 14.2, "DD-r²SCAN": 13.8, "r²SCAN": 13.7}, "slopes_of_the_formation_energy": {"meV_per_%_of_biaxial_strain": {"(0 0 1), (0 1 0), (1 0 0)": {"HSE06": -109, "DD-r²SCAN": -108, "r²SCAN": -105}}, "meV_per_%_of_strain_under_uniaxial_stress": {"[1 1 0], [0 1 1], [1 0 1]": {"HSE06": -71, "DD-r²SCAN": -72, "r²SCAN": -71}, "[1 -1 0], [1 0 -1], [0 1 -1]": {"HSE06": -31, "DD-r²SCAN": -29, "r²SCAN": -28}}}}, {"charge": -1, "net_spin_μB": 1, "structure_in_HSE06": {"point_group_within_0.04_Å": "1", "in_words": "One Ag has 1 H at 1.75 Å, 3 Si at 2.36 to 2.46 Å and 1 Si at 2.75 Å, and lies 0.19 Å from a site of Si, which in the perfect crystal has 4 neighbours at a mean 2.35 Å. One H lies between the sites, with 1 Si at 1.55 Å and 1 Ag at 1.75 Å. The largest moments, in μB, are 0.19 on Si, 0.17 on Ag and 0.16 on Si.", "nearest_atoms_Å": ["Ag 0.62 0.62 -0.01", "H -0.62 -0.62 0.01", "Si -1.06 -1.04 -1.42", "Si 1.93 1.97 -1.43", "Si 1.85 -0.84 1.52", "Si -0.85 1.88 1.51"]}, "elastic_dipole_eV": {"HSE06": [5.3, 5.7, 6.2, -1.3, -0.5, 5.0], "DD-r²SCAN": [5.2, 5.6, 6.0, -1.2, -0.4, 4.9], "r²SCAN": [4.9, 5.4, 5.6, -1.1, -0.3, 4.8]}, "relaxation_volume_Å3": {"HSE06": 9.4, "DD-r²SCAN": 9.1, "r²SCAN": 8.8}, "relaxation_volume_with_the_Fermi_level_at_the_conduction_band_Å3": {"HSE06": 12.2, "DD-r²SCAN": 11.8, "r²SCAN": 11.6}, "slopes_of_the_formation_energy": {"meV_per_%_of_biaxial_strain": {"(0 0 1)": {"HSE06": -64, "DD-r²SCAN": -64, "r²SCAN": -61}, "(0 1 0)": {"HSE06": -73, "DD-r²SCAN": -71, "r²SCAN": -66}, "(1 0 0)": {"HSE06": -79, "DD-r²SCAN": -79, "r²SCAN": -74}}, "meV_per_%_of_strain_under_uniaxial_stress": {"[1 1 0]": {"HSE06": -83, "DD-r²SCAN": -82, "r²SCAN": -79}, "[1 -1 0]": {"HSE06": 23, "DD-r²SCAN": 23, "r²SCAN": 22}, "[1 0 -1]": {"HSE06": -39, "DD-r²SCAN": -37, "r²SCAN": -34}, "[0 1 1]": {"HSE06": -23, "DD-r²SCAN": -24, "r²SCAN": -23}, "[1 0 1]": {"HSE06": -29, "DD-r²SCAN": -29, "r²SCAN": -27}, "[0 1 -1]": {"HSE06": -51, "DD-r²SCAN": -50, "r²SCAN": -47}}}}], "levels": [{"transition": "(+1/0)", "above_the_valence_band_eV": {"HSE06": 0.22, "DD-r²SCAN": 0.2, "r²SCAN": 0.07}, "growth_of_its_distance_from_the_valence_band_meV_per_GPa": {"HSE06": 30, "DD-r²SCAN": 28, "r²SCAN": 28}, "growth_of_its_distance_from_the_conduction_band_meV_per_GPa": {"HSE06": -47, "DD-r²SCAN": -45, "r²SCAN": -45}}, {"transition": "(0/-1)", "above_the_valence_band_eV": {"HSE06": 0.76, "DD-r²SCAN": 0.75, "r²SCAN": 0.56}, "growth_of_its_distance_from_the_valence_band_meV_per_GPa": {"HSE06": -30, "DD-r²SCAN": -29, "r²SCAN": -31}, "growth_of_its_distance_from_the_conduction_band_meV_per_GPa": {"HSE06": 12, "DD-r²SCAN": 12, "r²SCAN": 13}}], "agreement_of_the_methods": "Each of the defect's volumes and slopes has 3 methods. Of the 30 that aren't close to zero, they differ on the sign of 2 (the biaxial slope for the charge +1 on (1 0 0) and the uniaxial slope for the charge +1 on [1 0 1]), and their range is a median 5% of the largest size. They agree on the order of the charges' volumes.", "series_in_HSE06": {"hydrostatic_pressure": {"volume_change_%": [-1.5, 0.0, 1.5], "pressure_GPa": [1.52, 0.0, -1.42], "band_gap_eV": [1.109, 1.136, 1.162], "charge_+1": {"change_in_formation_energy_meV": [86, 0, -89], "the_same_at_the_conduction_band_meV": [59, 0, -63], "mean_distance_from_H_to_its_1_nearest_Si_Å": [1.569, 1.564, 1.556], "mean_distance_from_Ag_to_its_1_nearest_H_Å": [1.76, 1.765, 1.773]}, "charge_0": {"change_in_formation_energy_meV": [131, 0, -130], "mean_distance_from_Ag_to_its_1_nearest_H_Å": [1.901, 1.905, 1.912], "mean_distance_from_H_to_its_1_nearest_Si_Å": [1.475, 1.477, 1.479]}, "charge_-1": {"change_in_formation_energy_meV": [83, 0, -110], "mean_distance_from_Ag_to_its_1_nearest_H_Å": [1.741, 1.755, 1.874], "mean_distance_from_H_to_its_1_nearest_Si_Å": [1.568, 1.554, 1.478]}, "(+1/0)_above_the_valence_band_eV": [0.269, 0.224, 0.184], "(0/-1)_above_the_valence_band_eV": [0.708, 0.756, 0.776]}, "biaxial_strain_on_(0 0 1)_unless_another_is_named": {"strain_%": [-2.0, -1.0, 0.0, 1.0, 2.0], "stress_GPa": [-3.92, -1.9, 0.0, 1.8, 3.49], "volume_change_per_unit_strain": 1.26, "band_gap_eV": [0.89, 1.015, 1.136, 0.965, 0.8], "rise_of_the_valence_top_beyond_its_mean_slope_meV": [97, 46, 0, 86, 169], "what_spin–orbit_coupling_would_add_to_that_rise_meV": [0, 0, 0, -14, -15], "charge_+1": {"plane": ["(1 0 0)", "(1 0 0)", null, "(0 0 1)", "(0 0 1)"], "change_in_formation_energy_meV": [13, 21, 0, -113, -235], "the_same_at_the_conduction_band_meV": [-233, -100, 0, -284, -571], "mean_distance_from_H_to_its_1_nearest_Si_Å": [1.573, 1.569, 1.564, 1.565, 1.562], "mean_distance_from_Ag_to_its_1_nearest_H_Å": [1.765, 1.765, 1.765, 1.773, 1.785]}, "charge_0": {"change_in_formation_energy_meV": [43, 36, 0, -123, -286], "mean_distance_from_Ag_to_its_1_nearest_H_Å": [1.76, 1.761, 1.905, 1.898, 1.797], "mean_distance_from_H_to_its_1_nearest_Si_Å": [1.567, 1.56, 1.477, 1.482, 1.538]}, "charge_-1": {"plane": ["(0 0 1)", "(0 0 1)", null, "(1 0 0)", "(1 0 0)"], "change_in_formation_energy_meV": [2, 10, 0, -218, -470], "mean_distance_from_Ag_to_its_1_nearest_H_Å": [1.722, 1.736, 1.755, 1.865, 1.844], "mean_distance_from_H_to_its_1_nearest_Si_Å": [1.584, 1.57, 1.554, 1.48, 1.499]}, "(+1/0)_above_the_valence_band_eV": [0.254, 0.239, 0.224, 0.214, 0.173], "(0/-1)_above_the_valence_band_eV": [0.715, 0.731, 0.756, 0.661, 0.572]}, "uniaxial_stress_along_[1 1 0]_unless_another_is_named": {"strain_%": [-1.0, 0.0, 1.0], "stress_GPa": [-1.76, 0.0, 1.7], "volume_change_per_unit_strain": 0.59, "band_gap_eV": [1.027, 1.136, 1.048], "rise_of_the_valence_top_beyond_its_mean_slope_meV": [74, 0, 40], "what_spin–orbit_coupling_would_add_to_that_rise_meV": [-13, 0, -5], "charge_+1": {"direction": ["[0 1 1]", null, "[1 1 0]"], "change_in_formation_energy_meV": [16, 0, -95], "the_same_at_the_conduction_band_meV": [-93, 0, -183], "mean_distance_from_H_to_its_1_nearest_Si_Å": [1.561, 1.564, 1.563], "mean_distance_from_Ag_to_its_1_nearest_H_Å": [1.767, 1.765, 1.771]}, "charge_0": {"direction": ["[1 -1 0]", null, "[1 1 0]"], "change_in_formation_energy_meV": [27, 0, -82], "mean_distance_from_Ag_to_its_1_nearest_H_Å": [1.903, 1.905, 1.881], "mean_distance_from_H_to_its_1_nearest_Si_Å": [1.477, 1.477, 1.483]}, "charge_-1": {"direction": ["[1 -1 0]", null, "[1 1 0]"], "change_in_formation_energy_meV": [-102, 0, -124], "mean_distance_from_Ag_to_its_1_nearest_H_Å": [1.75, 1.755, 1.775], "mean_distance_from_H_to_its_1_nearest_Si_Å": [1.558, 1.554, 1.54]}, "(+1/0)_above_the_valence_band_eV": [0.236, 0.224, 0.237], "(0/-1)_above_the_valence_band_eV": [0.627, 0.756, 0.714]}}, "run_times": ["HSE06 relaxation and search for lower states of the perfect supercell, in the DFT code (256 atoms): 48 s on one H200.", "HSE06 relaxation and search for lower states, in the DFT code, 5 runs (257 atoms): 76 to 97 s each on one H100.", "HSE06 relaxations and searches for lower states under strain of the perfect supercell, in the DFT code, 6 runs (256 atoms): 83 to 147 s each on one H200.", "HSE06 relaxations and searches for lower states under strain, in the DFT code, 3 runs (257 atoms): 492 to 568 s each on one H100.", "r²SCAN relaxation and search for lower states of the perfect supercell, in the DFT code (256 atoms): 229 s on 16 vCPUs (AMD EPYC).", "r²SCAN relaxation, in the DFT code (257 atoms): 659 s on 16 vCPUs (Intel Xeon).", "r²SCAN relaxation, in the DFT code (257 atoms): 715 s on 8 vCPUs (Intel Xeon).", "HSE06 relaxation, in the DFT code, 2 runs (257 atoms): 18 to 37 s each on one H100.", "DD-r²SCAN relaxation and search for lower states of the perfect supercell, in the DFT code (256 atoms): 62 s on one H200.", "DD-r²SCAN relaxation and search for lower states, in the DFT code, 3 runs (257 atoms): 102 to 118 s each on one H100.", "r²SCAN relaxation and search for lower states, in the DFT code, 3 runs (257 atoms): 446 to 1,637 s each on 16 vCPUs (AMD EPYC, AMD EPYC 9755, Intel Xeon)."]}